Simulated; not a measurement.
{"material": "P6₃/mmc MnAs(10-11) on P-3m1 HfS₂(0001)", "family": "metals on semiconductors and insulators", "design": {"substrate": "HfS2", "film": "MnAs", "fit": 1}, "method": "One abrupt interface between two stoichiometric slabs in vacuum, at 0 K, with the film strained to the substrate. Indices are on the axes of each space group's standard setting. Each crystal was relaxed beforehand in r²SCAN+rVV10 in VASP. The learned potential PET-MAD ranked its faces and endings, and with D3 chose the arrangement, and but for magnetic metals and some other magnets set the film's thinning and inner displacements and each slab's far face, which DFT holds as they are. r²SCAN+rVV10 in our DFT code (PAW, 480 eV, dipole correction) relaxed up to 6 Å on each side of the interface, and the same atoms of each slab alone, for up to three pairs of endings. The values are those of the pair with the highest work of separation less the cost of its two cuts, which is the potential's less what the bare slabs gain in DFT. Band edges are those of the unstrained bulk crystals in HSE06, plus any spin–orbit shift from r²SCAN in VASP, lined up by the atoms' potentials in each slab's middle, and followed to the interface along any field there.", "check_against_measurements": {"summary": "The barriers were compared with published measurements on 249 pairs, whatever face was measured and with a pair's two barriers related by its measured gap, and were 0.45 eV off for electrons and 0.53 for holes (root mean square), with the largest misses on wide gaps. Their differences between two substrates under one metal beat predicting none, though for electrons only narrowly without the gaps of over 5 eV, but those between two metals on one substrate didn't: they were 0.44 eV off against 0.38, though 70% of those measured at 0.2 eV or more had the right sign. The works were compared with those of 62 pairs, mostly from liquid drops on ceramics or glass and then raised by 28% (the median by which the solid metals' calculated surface energies exceed their liquids' measured surface tensions), and were 0.76 J/m² too high on average, most of all on nitrides, SiC and diamond, and their differences were worse than predicting none (1.04 against 0.54 J/m²). The dipole is unchecked. Where two metals' barriers were calculated to differ by 0.65 eV or more, the measured difference was typically a third of that, so a ranking of metals is the calculation's, and may not hold in real contacts. The 25 electron barriers that were calculated at 0.6 eV or less, with 1.5 eV or more for holes, were 0.5 eV too low on average. About a fifth of the library was added after this comparison: most of its magnets, ordered alloys and semimetals, every crystal of over 24 atoms, and those with Pr, Nd or a noble gas. Eleven electron barriers with those metals, seven of them Cr's, were then 0.77 eV off, or 0.43 without Cr on BN, which was 2.2 eV too low. Three more were stopped unfinished.", "properties": {"electron barrier": {"bar": "missed, with an error in a change of substrate of 0.63 eV, against a bar of 0.40 and 1.31 for predicting no change", "least_change_taken_as_resolved": "0.65 eV"}, "hole barrier": {"bar": "missed, with an error in a change of substrate of 0.80 eV, against a bar of 0.40 and 1.71 for predicting no change", "least_change_taken_as_resolved": "0.8 eV"}}, "failed": {"a barrier's change between two metals on one substrate": "an error of 0.44 eV, against a bar of 0.40 and 0.38 for predicting no change", "work of separation": "an error in a change of 1.04 J/m², against a bar of 0.45 and 0.54 for predicting no change"}}, "known_limit": "Against measurements of liquid metals on crystals with a gap, this method's works of separation did worse than predicting no change. They are those of ideal, clean faces, and can be many times the measured ones, above all on diamond, SiC and nitrides.", "warnings": ["r²SCAN often makes a magnetic metal's moments too large, as it may MnAs's.", "Nothing tests how far the two crystals would react in time, or whether this interface could be grown. Other faces, endings or oxygen contents can give very different values."], "caution": "Some of these results are doubtful; see the notes after them.", "substrate": {"formula": "HfS2", "space_group": "P-3m1", "lattice_lengths_A": [3.63, 3.63, 5.885], "face": "(0001)", "cells_in_the_ending": 1, "outer_planes_before_relaxing": "S, Hf at 1.4 Å, S at 2.9 Å", "on_the_relaxed_bare_face": "each element's outermost atom lies at a depth of 0.0 Å for S and 1.4 Å for Hf", "hse06_gap_eV": 1.85, "r2scan_rvv10_gap_without_spin_orbit_coupling_eV": 1.33, "spin_orbit_coupling_included": true, "bare_ionisation_energy_eV": 6.81, "bare_electron_affinity_eV": 4.96}, "film": {"formula": "MnAs", "space_group": "P6_3/mmc", "lattice_lengths_A": [3.736, 3.736, 5.686], "face": "(10-11)", "cells_in_the_ending": 1, "outer_planes_before_relaxing": "Mn, MnAs at 1.3 Å, As at 1.6 Å, Mn at 2.8 Å", "on_the_relaxed_bare_face": "each element's outermost atom lies at a depth of 0.0 Å for Mn and 0.9 Å for As", "note": "The lattice lengths are the unstrained crystal's, and the bare levels the strained film's.", "bare_work_function_eV": 3.46}, "fit": "2 cells of MnAs(10-11) on 4 of HfS₂(0001), with [1-210] along [11-20], in 45.6 Å² and 88 atoms; the film is strained by −2.8% and −3.9% in the plane and +3.7% along its normal", "values": {"electron_barrier_eV": 0.23, "hole_barrier_eV": 1.61, "work_of_separation_J_per_m2": 1.03, "shortest_distance_across_A": 2.38, "interface_dipole_eV": -1.73}, "standard_errors": {"electron_barrier_eV": 0.2, "hole_barrier_eV": 0.2, "interface_dipole_eV": 0.2}, "definitions": {"electron_barrier_eV": "The substrate's conduction edge less the Fermi level.", "hole_barrier_eV": "The Fermi level less the substrate's valence edge.", "work_of_separation_J_per_m2": "The energy to part the interface into two relaxed slabs, with the film still strained.", "shortest_distance_across_A": "The shortest distance between an atom of the substrate and one of the film.", "interface_dipole_eV": "How far joining raises the film's levels against the substrate's, from where a common vacuum level puts them.", "standard_errors": "Rough allowances for tied endings, a field in a slab, charge in r²SCAN's bands or a semimetal's gap on the k-mesh. They aren't statistical, and leave out the method's own error."}, "search": ["the learned potential PET-MAD, with D3's dispersion, relaxed 32 placings of 2 pairs of endings, and has a work of separation of 2.33 J/m² for this one", "HfS₂ ends, before relaxing and in one cell of its face, in S, Hf at 1.4 Å, S at 2.9 Å", "MnAs ends, before relaxing and in one cell of its face, in Mn, MnAs at 1.3 Å, As at 1.6 Å, Mn at 2.8 Å", "the potential has no spin, and was given V in place of Mn", "in the search, magnetic MnAs kept its bulk's structure throughout"], "other_endings": [], "bonding": "shortest distance across 2.38 Å (Mn–S, the film's atom first); contacts within 1.17 times their covalent radii and 0.7 Å of both atoms' shortest: Mn–S 8.8 per nm² at 2.38–2.60 Å", "magnetism": ["bulk MnAs is ferromagnetic, with 3.8 µB on Mn and 3.6 µB for each formula unit, which came lowest from 6 collinear starts in VASP's r²SCAN before it was relaxed, by 61 meV for each magnetic atom; longer and non-collinear orders weren't tried, and the real crystal's may differ", "in our DFT code's spheres, which differ from VASP's, its magnetic atoms nearest the interface have 3.9 to 4.1 µB on Mn, against 3.9 µB on Mn at the bare face; inside the slab they have 3.5 µB on Mn", "with spins started as in the bulk, the joined cell has 71.0 µB, and its parts 71.1"], "moments_of_the_structures_atoms_bohr_magnetons": [0.0, 0.0, 0.0, 0.0, 0.0, -0.0, 0.0, 0.0, -0.0, 0.0, -0.02, 0.02, 0.0, 0.0, -0.0, 0.0, 0.0, -0.0, 0.0, 0.0, 0.0, 0.0, 0.0, 0.01, 0.0, 0.0, 0.0, 0.0, 0.0, -0.0, -0.0, 0.0, 0.0, 0.0, -0.01, 0.03, 0.0, 0.0, -0.0, 0.0, 0.0, -0.0, 0.0, -0.0, -0.0, -0.0, -0.04, 0.04, -0.22, 3.69, -0.26, 3.55, -0.18, 3.5, -0.15, 3.57, -0.15, 3.53, -0.15, 3.47, -0.15, 3.54, -0.17, 3.42, -0.13, 3.6, -0.17, 3.92, -0.21, 3.69, -0.26, 3.55, -0.18, 3.5, -0.15, 3.57, -0.15, 3.53, -0.15, 3.49, -0.15, 3.56, -0.17, 3.48, -0.13, 3.68, -0.15, 4.13], "structure": {"cell_A": [[3.63, 0.0, 0.0], [0.0, 12.574, 0.0], [0.0, 0.0, 50.4]], "symbols": "S Hf S S Hf S S Hf S S Hf S S Hf S S Hf S S Hf S S Hf S S Hf S S Hf S S Hf S S Hf S S Hf S S Hf S S Hf S S Hf S As Mn As Mn As Mn As Mn As Mn As Mn As Mn As Mn As Mn As Mn As Mn As Mn As Mn As Mn As Mn As Mn As Mn As Mn As Mn As Mn", "substrate_atoms": 48, "positions_from_the_learned_potential_A": [[1.81, 1.04, 7.55], [3.62, 12.56, 8.99], [3.63, 2.09, 10.42], [1.81, 1.05, 13.43], [0.0, 0.0, 14.87], [-0.0, 2.1, 16.31], [1.81, 1.05, 19.32], [0.0, 0.0, 20.76], [-0.0, 2.1, 22.19], [1.81, 0.88, 25.45], [3.63, 12.36, 26.85], [3.63, 2.43, 28.16], [3.63, 4.18, 7.55], [1.81, 3.13, 8.99], [1.81, 5.23, 10.42], [3.63, 4.19, 13.43], [1.81, 3.14, 14.87], [1.81, 5.24, 16.31], [3.63, 4.19, 19.32], [1.81, 3.14, 20.76], [1.81, 5.24, 22.19], [3.63, 4.18, 24.98], [1.8, 3.22, 26.44], [1.81, 5.36, 27.76], [1.81, 7.33, 7.55], [3.62, 6.27, 8.99], [3.63, 8.38, 10.42], [1.81, 7.33, 13.43], [3.63, 6.29, 14.87], [-0.0, 8.38, 16.31], [1.81, 7.33, 19.32], [3.63, 6.29, 20.76], [-0.0, 8.38, 22.19], [1.81, 7.5, 25.06], [3.63, 6.36, 26.31], [3.62, 8.07, 28.28], [3.63, 10.47, 7.55], [1.81, 9.42, 8.99], [1.81, 11.52, 10.42], [3.63, 10.48, 13.43], [1.81, 9.43, 14.87], [1.81, 11.53, 16.31], [3.63, 10.48, 19.32], [1.81, 9.43, 20.76], [1.81, 11.53, 22.19], [3.63, 10.4, 25.41], [1.81, 9.32, 26.87], [1.81, 11.34, 28.35], [1.81, 3.0, 42.85], [3.63, 1.3, 42.6], [1.81, 12.18, 42.36], [3.63, 3.68, 41.15], [3.63, 1.46, 39.93], [1.81, 12.34, 39.69], [3.63, 10.64, 39.44], [1.81, 2.14, 38.23], [1.81, 12.5, 37.01], [3.63, 10.8, 36.77], [3.63, 2.81, 36.53], [3.63, 0.6, 35.31], [3.63, 10.96, 34.1], [3.63, 2.98, 33.86], [1.81, 1.28, 33.61], [1.81, 11.64, 32.4], [3.63, 3.14, 31.18], [1.81, 1.44, 30.94], [3.63, 12.31, 30.7], [1.81, 3.81, 29.48], [3.63, 9.29, 42.85], [1.81, 7.59, 42.6], [3.63, 5.89, 42.36], [1.81, 9.96, 41.15], [1.81, 7.75, 39.93], [3.63, 6.05, 39.69], [1.81, 4.35, 39.44], [3.63, 8.43, 38.23], [3.63, 6.21, 37.01], [1.81, 4.51, 36.77], [1.81, 9.1, 36.53], [1.81, 6.89, 35.31], [1.81, 4.68, 34.1], [1.81, 9.26, 33.86], [3.63, 7.56, 33.61], [3.63, 5.35, 32.4], [1.81, 9.42, 31.18], [3.63, 7.72, 30.94], [1.81, 6.02, 30.7], [3.63, 10.1, 29.48]], "relaxed_positions_A": [[1.81, 1.04, 7.55], [3.62, 12.56, 8.99], [3.63, 2.09, 10.42], [1.81, 1.05, 13.43], [0.0, 0.0, 14.87], [0.0, 2.1, 16.31], [1.81, 1.05, 19.32], [0.0, 0.0, 20.76], [0.0, 2.1, 22.19], [1.81, 0.95, 25.19], [3.63, 12.54, 26.66], [3.63, 2.11, 28.08], [3.63, 4.18, 7.55], [1.81, 3.13, 8.99], [1.81, 5.23, 10.42], [3.63, 4.19, 13.43], [1.81, 3.14, 14.87], [1.81, 5.24, 16.31], [3.63, 4.19, 19.32], [1.81, 3.14, 20.76], [1.81, 5.24, 22.19], [3.63, 4.17, 25.13], [1.81, 3.08, 26.52], [1.81, 5.2, 27.99], [1.81, 7.33, 7.55], [3.62, 6.27, 8.99], [3.63, 8.38, 10.42], [1.81, 7.33, 13.43], [3.63, 6.29, 14.87], [0.0, 8.38, 16.31], [1.81, 7.33, 19.32], [3.63, 6.29, 20.76], [0.0, 8.38, 22.19], [1.81, 7.34, 25.16], [3.63, 6.29, 26.55], [3.63, 8.33, 28.17], [3.63, 10.47, 7.55], [1.81, 9.42, 8.99], [1.81, 11.52, 10.42], [3.63, 10.48, 13.43], [1.81, 9.43, 14.87], [1.81, 11.53, 16.31], [3.63, 10.48, 19.32], [1.81, 9.43, 20.76], [1.81, 11.53, 22.19], [3.63, 10.45, 25.23], [1.81, 9.4, 26.64], [1.81, 11.48, 28.2], [1.81, 3.19, 43.27], [3.63, 1.49, 43.02], [1.81, 12.36, 42.78], [3.63, 3.86, 41.57], [3.63, 1.65, 40.35], [1.81, 12.52, 40.11], [3.63, 10.82, 39.87], [1.81, 2.32, 38.65], [1.81, 12.68, 37.44], [3.63, 10.98, 37.19], [3.63, 3.0, 36.95], [3.63, 0.78, 35.73], [3.63, 11.14, 34.56], [3.63, 3.13, 34.3], [1.81, 1.4, 34.11], [1.81, 11.77, 32.88], [3.63, 3.28, 31.64], [1.81, 1.56, 31.58], [3.63, 12.46, 31.22], [1.81, 4.06, 30.07], [3.63, 9.47, 43.27], [1.81, 7.77, 43.02], [3.63, 6.07, 42.78], [1.81, 10.15, 41.57], [1.81, 7.93, 40.35], [3.63, 6.23, 40.11], [1.81, 4.53, 39.87], [3.63, 8.61, 38.65], [3.63, 6.4, 37.44], [1.81, 4.7, 37.19], [1.81, 9.28, 36.95], [1.81, 7.07, 35.73], [1.81, 4.85, 34.58], [1.81, 9.43, 34.27], [3.63, 7.71, 34.1], [3.63, 5.5, 32.92], [1.81, 9.64, 31.53], [3.63, 7.93, 31.56], [1.81, 6.24, 31.27], [3.63, 10.39, 29.71]], "largest_force_eV_per_A": 0.046}, "notes_on_the_results": {"warnings": ["The Fermi level has reached r²SCAN's own conduction band, whose carriers hold it back, so the barriers are less sure. The edges are read just behind the relaxed atoms."]}, "run_times": ["structure search with the learned potential PET-MAD and D3 (88 atoms): 176 s on 16 vCPUs (AMD EPYC).", "r²SCAN+rVV10 potentials and edges of a bulk crystal in our DFT code (3 atoms): 5 s on 16 vCPUs (AMD EPYC).", "HSE06 band edges of a bulk crystal in our DFT code (3 atoms): 8 s on 16 vCPUs (AMD EPYC).", "r²SCAN+rVV10 relaxation of a slab in our DFT code, 4 runs (40 to 88 atoms): 21 to 3,917 s each on 16 vCPUs (AMD EPYC, Intel Xeon).", "r²SCAN+rVV10 single point of a slab in our DFT code (88 atoms): 549 s on 60 vCPUs (AMD EPYC).", "r²SCAN+rVV10 single point of a slab in our DFT code, 2 runs (40 to 48 atoms): 41 to 217 s each on 16 vCPUs (AMD EPYC, Intel Xeon)."]}